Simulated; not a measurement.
{"formula": "RbVPS5", "space_group": "C2/m", "property": "Bader charges", "method": {"name": "r²SCAN+rVV10, with Bader's analysis of the density", "program": "our DFT code", "known_error": "In our tests on over 100 crystals, our DFT code's and VASP's mean charges of an element differed by 0.01 e in the median, and by about 0.3 e at most, in perchlorates, where our DFT code's match a calculation with all the electrons."}, "notes": ["Sites are numbered by element in the order of the structure's list, and are given only where an element's atoms differ by 0.05 e or more.", "A Bader charge is not an oxidation state: in a salt it's usually smaller, and in an alloy it also counts how the atoms share the space.", "Our own script averages the atoms' charges, and gives any maximum of the density on a bond between two like atoms of a non-metal or metalloid to those atoms.", "The remaining notes are on the crystal's structure and ground state.", "r²SCAN+rVV10 can choose the wrong magnetic order, or give one to a crystal that really has none."], "caution": "The crystal's structure or ground state is in some doubt; see the notes after the results.", "values": {"mean_charges_e": {"Rb": 0.84, "V": 1.6, "P": 1.74, "S": -0.84}, "charges_of_unlike_sites_e": {"S1": -0.84, "S2": -0.76, "S3": -1.0, "S4": -0.98, "S5": -0.81, "S6": -0.72, "S7": -0.82, "S8": -0.81}, "mean_basin_volumes_Å3": {"Rb": 27.5, "V": 9.1, "P": 9.9, "S": 30.1}}, "structure": {"cell": {"a": 17.978, "b": 6.886, "c": 15.413, "beta": 124.31}, "sites": [["Rb", "4i", 0.1617, 0, 0.3574], ["Rb", "4i", 0.1949, 0, 0.8539], ["V", "4g", 0, 0.2895, 0], ["V", "4h", 0, 0.2131, 0.5], ["P", "4i", 0.171, 0, 0.0938], ["P", "4i", 0.4234, 0, 0.5986], ["S", "4i", 0.0543, 0, 0.9414], ["S", "4i", 0.1121, 0, 0.591], ["S", "4i", 0.2879, 0, 0.111], ["S", "4i", 0.3233, 0, 0.6163], ["S", "4i", 0.3897, 0, 0.445], ["S", "4i", 0.4769, 0, 0.0918], ["S", "8j", -0.0056, 0.2601, 0.3425], ["S", "8j", 0.1486, 0.2397, 0.156]], "relaxed_in": "r²SCAN+rVV10", "starting_structure": "a guess, made by putting other elements into another crystal's structure, and relaxing or resizing it with learned potentials"}, "ground_state": {"method": "r²SCAN+rVV10", "program": "our DFT code", "energy_above_hull_meV_per_atom": 0, "magnetic_order": "ferromagnetic", "kind_of_order_is_decided_in_this_method": false}, "notes_on_the_results": {"notes": ["The remaining notes are on the crystal's structure and ground state.", "The magnetic order is undecided, since the lowest states are too close to rank with confidence.", "Calculated moments can open a gap as narrow as this crystal's in one that is really a metal, as r²SCAN's do in TaSe₂, though a real gap may also be wider."]}, "run_times": {"this_property": ["Our DFT code, r²SCAN+rVV10 single point with Bader charges (32 atoms, 72 k-points, spin-polarised): 3.4 min on 16 vCPUs (Intel Xeon)."]}}